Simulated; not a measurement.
{"formula": "La2InSbO7", "space_group": "Imma", "property": "phonon spectrum", "method": {"name": "harmonic phonons by finite displacements in r²SCAN", "program": "The DFT code for the forces and phonopy 4.13 for the interpolation, with our own scripts for the force constants and sums", "known_error": "In our tests of r²SCAN on insulators without moments, the highest optical frequency at Γ, without any longitudinal shift, was typically 1.3% from the measured one (91 crystals) and the entropy at 298 K 1.2% (62), with nine in ten within about 6 and 4%, but one soft polar mode was 30% too low."}, "notes": ["The force constants are from frozen waves at 5 distinct wavevectors, on a superlattice that is at least 15 Å across.", "The LO–TO splitting is from Born charges and ε∞ found by perturbation theory with r²SCAN.", "The sums over the modes are given whether or not the crystal survives to each temperature, and leave out anharmonicity and thermal expansion.", "An instability between the calculated wavevectors could be missed, as could a weak one to a uniform strain.", "The Debye temperature is that of a Debye spectrum with the same mean frequency, and can lie far from the usual one, which rests on the sound waves.", "The dispersion's lines are in the reciprocal axes of the conventional cell, and run from Γ up to the wave that doubles the primitive cell. A point with * is interpolated, which is least sure for the lowest branches, and can make a real mode imaginary. At ζ = 0 the longitudinal modes have their shift for that direction.", "Wavevectors q are in the reciprocal axes of the conventional cell.", "The values leave out spin–orbit coupling.", "The remaining notes are on the crystal's structure and ground state.", "The gap in r²SCAN is typically 20 to 30% too narrow, by our tests."], "values": {"has_imaginary_modes": false, "highest_frequency_cm-1": 729, "optical_frequencies_at_gamma_cm-1": [58, 68, 68, 93, 96, 100, 102, 109, 138, 144, 144, 149, 150, 153, 169, 176, 184, 197, 204, 212, 213, 236, 246, 258, 272, 272, 272, 275, 288, 301, 308, 309, 323, 324, 330, 336, 337, 354, 355, 368, 373, 378, 391, 394, 396, 398, 444, 447, 478, 489, 510, 514, 514, 533, 542, 583, 591, 618, 643, 649, 667, 689, 722], "frequencies_at_zone_boundary_cm-1": {"q = (0, 1/2, 1/2)": [61, 68, 69, 76, 77, 104, 107, 112, 115, 135, 136, 137, 139, 144, 152, 160, 165, 166, 175, 176, 190, 202, 209, 218, 224, 224, 231, 242, 252, 283, 285, 287, 287, 297, 312, 328, 332, 350, 353, 360, 365, 365, 371, 377, 387, 387, 388, 392, 443, 460, 466, 490, 498, 502, 516, 530, 559, 563, 571, 597, 635, 639, 640, 664, 717, 721], "q = (0, 0, 1)": [65, 76, 89, 91, 91, 94, 98, 112, 122, 131, 138, 140, 144, 144, 161, 162, 164, 169, 178, 178, 179, 197, 200, 205, 220, 233, 237, 239, 245, 259, 284, 290, 292, 313, 314, 329, 330, 342, 348, 350, 356, 360, 363, 369, 380, 397, 401, 402, 442, 462, 477, 477, 491, 520, 525, 526, 546, 563, 581, 583, 602, 660, 674, 677, 682, 729], "q = (1/2, 0, 1/2)": [67, 70, 73, 74, 75, 99, 103, 107, 120, 125, 135, 137, 143, 150, 161, 163, 168, 171, 174, 175, 180, 184, 197, 205, 219, 242, 243, 250, 264, 268, 284, 295, 304, 306, 319, 324, 325, 331, 349, 353, 354, 359, 376, 377, 384, 388, 394, 404, 440, 441, 489, 489, 511, 514, 514, 527, 528, 561, 578, 604, 619, 631, 665, 685, 695, 725], "q = (1/2, 1/2, 0)": [75, 75, 86, 86, 93, 93, 102, 102, 131, 131, 136, 136, 148, 148, 159, 159, 166, 166, 173, 173, 194, 194, 208, 208, 212, 212, 236, 236, 261, 261, 283, 283, 310, 310, 321, 321, 334, 334, 350, 350, 366, 366, 374, 374, 382, 382, 395, 395, 441, 441, 492, 492, 500, 500, 526, 526, 548, 548, 591, 591, 634, 634, 660, 660, 718, 718]}, "dispersion_cm-1": {"(ζ, 0, 0)": {"ζ = 0": [0, 0, 0, 58, 68, 68, 96, 97, 100, 102, 109, 139, 144, 144, 149, 151, 153, 176, 184, 197, 204, 210, 212, 213, 236, 246, 258, 272, 272, 275, 275, 288, 301, 308, 309, 323, 324, 330, 336, 337, 354, 368, 373, 378, 391, 392, 396, 398, 444, 447, 457, 478, 489, 514, 514, 533, 542, 559, 583, 591, 643, 649, 667, 676, 689, 722], "ζ = 1/2*": [65, 71, 74, 82, 84, 93, 108, 111, 115, 118, 125, 138, 140, 149, 155, 162, 165, 170, 176, 184, 187, 193, 193, 207, 216, 240, 241, 247, 254, 274, 285, 288, 304, 311, 318, 324, 329, 335, 347, 348, 359, 359, 368, 379, 383, 388, 394, 404, 438, 443, 484, 488, 508, 518, 528, 530, 532, 550, 563, 586, 631, 664, 666, 670, 692, 725], "ζ = 1": [65, 76, 89, 91, 91, 94, 98, 112, 122, 131, 138, 140, 144, 144, 161, 162, 164, 169, 178, 178, 179, 197, 200, 205, 220, 233, 237, 239, 245, 259, 284, 290, 292, 313, 314, 329, 330, 342, 348, 350, 356, 360, 363, 369, 380, 397, 401, 402, 442, 462, 477, 477, 491, 520, 525, 526, 546, 563, 581, 583, 602, 660, 674, 677, 682, 729]}, "(0, ζ, 0)": {"ζ = 0": [0, 0, 0, 58, 68, 68, 93, 96, 100, 102, 113, 138, 144, 148, 149, 150, 155, 169, 176, 184, 197, 204, 212, 222, 236, 246, 267, 272, 272, 272, 275, 288, 301, 308, 323, 324, 330, 331, 337, 347, 355, 368, 373, 378, 391, 394, 396, 398, 444, 447, 478, 489, 505, 510, 514, 514, 533, 542, 583, 618, 629, 643, 649, 688, 689, 722], "ζ = 1/2*": [62, 69, 75, 82, 90, 100, 100, 109, 124, 125, 133, 136, 136, 140, 145, 163, 166, 170, 172, 180, 200, 206, 206, 208, 217, 235, 238, 242, 248, 273, 284, 286, 294, 305, 305, 321, 338, 356, 357, 357, 358, 367, 368, 376, 382, 386, 393, 395, 442, 462, 468, 484, 501, 502, 519, 531, 544, 554, 598, 611, 614, 624, 648, 667, 713, 723], "ζ = 1": [65, 76, 89, 91, 91, 94, 98, 112, 122, 131, 138, 140, 144, 144, 161, 162, 164, 169, 178, 178, 179, 197, 200, 205, 220, 233, 237, 239, 245, 259, 284, 290, 292, 313, 314, 329, 330, 342, 348, 350, 356, 360, 363, 369, 380, 397, 401, 402, 442, 462, 477, 477, 491, 520, 525, 526, 546, 563, 581, 583, 602, 660, 674, 677, 682, 729]}, "(0, 0, ζ)": {"ζ = 0": [0, 0, 0, 58, 68, 68, 93, 97, 100, 107, 109, 138, 144, 147, 149, 150, 153, 169, 184, 190, 197, 212, 213, 217, 236, 247, 258, 272, 272, 272, 275, 288, 306, 308, 309, 323, 324, 336, 337, 354, 355, 368, 370, 378, 385, 391, 394, 396, 444, 447, 478, 483, 489, 510, 514, 514, 533, 542, 591, 618, 643, 649, 663, 667, 689, 722], "ζ = 1/2*": [48, 48, 65, 77, 78, 92, 97, 103, 111, 120, 124, 132, 138, 139, 154, 156, 161, 163, 180, 189, 190, 196, 211, 218, 238, 238, 252, 254, 258, 274, 279, 279, 289, 307, 308, 322, 337, 339, 343, 356, 356, 361, 362, 380, 384, 390, 397, 399, 446, 458, 462, 484, 506, 507, 522, 530, 540, 544, 585, 589, 631, 664, 667, 672, 686, 726], "ζ = 1": [65, 76, 89, 91, 91, 94, 98, 112, 122, 131, 138, 140, 144, 144, 161, 162, 164, 169, 178, 178, 179, 197, 200, 205, 220, 233, 237, 239, 245, 259, 284, 290, 292, 313, 314, 329, 330, 342, 348, 350, 356, 360, 363, 369, 380, 397, 401, 402, 442, 462, 477, 477, 491, 520, 525, 526, 546, 563, 581, 583, 602, 660, 674, 677, 682, 729]}}, "density_of_states": {"bin_width_cm-1": 40, "percent_of_modes": [0, 5, 9, 10, 10, 7, 6, 6, 9, 10, 1, 3, 6, 4, 3, 3, 3, 2, 1]}, "mean_frequency_cm-1": 321, "mean_frequency_by_element_cm-1": {"La": 135, "In": 172, "Sb": 238, "O": 407}, "debye_temperature_of_the_mean_frequency_K": 615, "widest_gap_cm-1": 31, "branch_groups": [{"branches": 48, "range_cm-1": [0, 406], "kinetic_energy_percent": {"O": 52, "La": 25, "In": 12, "Sb": 11}}, {"branches": 18, "range_cm-1": [437, 729], "kinetic_energy_percent": {"O": 96}}], "zero_point_energy_meV_per_atom": 59.7, "vibrational_free_energy_meV_per_atom": {"50 K": 59, "100 K": 58, "200 K": 47, "298 K": 29, "600 K": -65, "1000 K": -245}, "vibrational_entropy_J_per_K_mol_atoms": {"50 K": 1.5, "100 K": 5.6, "200 K": 14.3, "298 K": 21.6, "600 K": 37.0, "1000 K": 49.2}, "isochoric_heat_capacity_J_per_K_mol_atoms": {"50 K": 3.4, "100 K": 8.9, "200 K": 16.3, "298 K": 19.9, "600 K": 23.4, "1000 K": 24.4}, "isochoric_specific_heat_at_298_K_J_per_g_K": 0.35, "mean_on_site_force_constant_N_per_m": {"La": 196, "In": 247, "Sb": 544, "O": 179}, "rms_displacement_along_one_axis_at_298_K_Å": {"La": 0.073, "In": 0.062, "Sb": 0.053, "O": 0.079}, "rms_displacement_along_one_axis_at_0_K_Å": {"La": 0.033, "In": 0.032, "Sb": 0.028, "O": 0.056}, "rms_displacement_by_axis_at_298_K_Å": {"La": {"a": 0.075, "b": 0.071, "c": 0.074}, "In": {"a": 0.063, "b": 0.061, "c": 0.062}, "Sb": {"a": 0.053, "b": 0.053, "c": 0.054}, "O": {"a": 0.081, "b": 0.078, "c": 0.079}}}, "structure": {"cell": {"a": 7.546, "b": 7.673, "c": 10.758}, "sites": [["La", "4a", 0, 0, 0], ["La", "4c", 0.25, 0.25, 0.25], ["In", "4d", 0.25, 0.25, 0.75], ["Sb", "4b", 0, 0, 0.5], ["O", "4e", 0, 0.25, 0.1271], ["O", "4e", 0, 0.25, 0.4366], ["O", "4e", 0, 0.25, 0.8459], ["O", "16j", 0.1932, 0.0311, 0.6232]], "relaxed_in": "r²SCAN", "starting_structure": "a guess, made by putting other elements into another crystal's structure, and relaxing or resizing it with learned potentials"}, "ground_state": {"method": "r²SCAN", "program": "dft", "energy_above_hull_meV_per_atom": 0, "magnetic_order": "none"}, "notes_on_the_results": {"notes": ["The optical frequencies at Γ are without the shift of the longitudinal modes, which takes none above the highest.", "The zone's boundary is listed only where a wave doubles the cell. The softest mode there has 96% of its kinetic energy on La. La moves furthest."]}, "run_times": {"this_property": ["r²SCAN single point (22 atoms, 4×4×4 k-mesh): 20 s on 4 vCPUs (AMD EPYC).", "r²SCAN single point, 93 runs: from 10 s (22 atoms, 4×4×4 k-mesh) to 44 s (44 atoms, 32 k-points) on 16 vCPUs, summing to 36 min.", "r²SCAN DFPT permittivity and Born charges with their ground state (22 atoms, 48 k-points, further k-points of its own for the field's response): 32 s on 16 vCPUs (AMD EPYC).", "phonopy, phonon spectrum and thermal properties from given force constants (22 atoms): 8 s on 4 vCPUs (AMD EPYC).", "phonopy, phonon density of states from given force constants (22 atoms): 5 s on 4 vCPUs (AMD EPYC).", "phonopy, phonon dispersion from given force constants (22 atoms): 2 s on 4 vCPUs (AMD EPYC).", "Together these used 9.7 vCPU-hours."]}}